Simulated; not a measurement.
{"series": "The size of Al on a site of Ga in crystals with a gap, at the charge 0", "what_changes": "the host", "about": "These values are gathered from the members' own records, and the series may have further members that aren't given here. A pair of members is compared in the methods that have both. The methods disagree on it if two put it in opposite orders, each by more than any stated margin, and it's otherwise too close to tell if one is within that margin. Signs are counted likewise. A percentage is null where the mean size is within the margin. Agreement between methods doesn't show that they're right.", "quantities": [{"quantity": "the relaxation volume, in Å³", "methods_and_checks": ["Plane-wave PAW DFT, from supercells' stresses, with each method on its own lattice. Against measurements, and as a share of their mean size, HSE06 missed the volumes of 12 dopants in Si, Ge, GaAs and diamond by 20% on average, the pressure shifts of 16 levels in Si, Ge, GaAs and InP by 19%, and the traceless dipoles of 6 defects in Si and diamond by 26%, with every clear sign right. Most of those levels' shifts are largely the band's own. No other host was checked, and so no oxide or nitride."], "members": [{"member": "crystalline InGaZnO4 with Ga and Zn ordered", "HSE06": -3.6, "DD-r²SCAN": -3.3, "r²SCAN": -3.4}, {"member": "wurtzite GaN", "HSE06": -2.0, "DD-r²SCAN": -1.9, "r²SCAN": -2.0}, {"member": "β-Ga2O3", "HSE06": -3.5, "DD-r²SCAN": -3.2, "r²SCAN": -3.4}], "agreement": {"margin": 0.7, "all methods": {"on_each_member's_sign": {"agree": 3, "disagree": 0}, "on_each_pair's_order": {"agree": 2, "disagree": 0, "too_close_to_tell": 1}}, "DD-r²SCAN against HSE06": {"on_each_member's_sign": {"agree": 3, "disagree": 0}, "on_each_pair's_order": {"agree": 2, "disagree": 0, "too_close_to_tell": 1}, "mean_difference": 0.233, "mean_absolute_difference_as_percent_of_the_mean_size": 7.7, "mean_absolute_difference_in_changes_between_members_as_percent_of_their_mean_size": 12.5}, "r²SCAN against HSE06": {"on_each_member's_sign": {"agree": 3, "disagree": 0}, "on_each_pair's_order": {"agree": 2, "disagree": 0, "too_close_to_tell": 1}, "mean_difference": 0.1, "mean_absolute_difference_as_percent_of_the_mean_size": 3.3, "mean_absolute_difference_in_changes_between_members_as_percent_of_their_mean_size": 12.5}}}]}